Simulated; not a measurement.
{"property": "local vibrational modes of a defect", "host": "4H-SiC", "formula": "SiC", "defect": "F on a site of C paired with N on a site of C", "symbol": "F_C–N_C", "charge": "-1", "space_group_of_the_host": "P6_3mc", "series": ["Local modes of N on a site of C paired with another defect, in 4H-SiC", "Local modes of F_C–N_C in 4H-SiC, by charge", "Local modes of F_C–N_C(-1) across hosts"], "method": "Every value is calculated by DFT, and not measured, in the plane-wave PAW program VASP 6.6.1, and is in the meta-GGA r²SCAN unless it's under another method's name. The cell has 96 sites, on the lattice of r²SCAN in our DFT code, with one mean-value k-point, a cutoff of 500 eV and the PAW files C_GW_new, F_GW_new, N_GW_new and Si. Its charge has a uniform background, and its forces no correction for that. Each run began with a rough one in PBEsol, from neutral atoms, whose mismatch in charge can set off a BRMIX warning there. The form and spin that it starts from were the lowest at this charge in HSE06, in a search of many sites, shapes and spins in our DFT code, on an earlier build, in which this charge is stable for some Fermi levels. That leaves out states whose carrier spreads into the host's bands. Such a search misses a lower form in about 4% of cases. r²SCAN relaxed that start, and moved each light atom (F#2 and N#1) by ±0.02 Å along three axes. The other force constants began as the perfect supercell's in r²SCAN, with guessed springs for new bonds. Those that a local mode needs were then calculated, by further moves along it, until at least 95% of it lay along calculated moves. That analysis is by our own code. To compare methods, the screened hybrid HSE06 and the GGAs PBEsol and RPBE were each set to relax the defect in that cell, and to move one light atom there along its stiffest axis. All keep that one lattice. Each method's own would change its values. There is no dispersion term, spin–orbit coupling, temperature or zero-point expansion of the lattice.", "lab_check": "For modes of heavier atoms, r²SCAN passed a check against 45 measured lines in semiconductors, with none in an oxide. It found no mode for one. Its harmonic values of the rest were 2.0% off on average and 9% at worst, and its changes between defects in one host were 8% off, with the right sign in 269 of the 270 that were over 3%. HSE06 was about 2% off, and PBEsol and RPBE 3 to 4% too low. Over both H and heavier atoms, 45 isotope shifts were 4.6% off. Most of the measured lines were read in abstracts, reviews and tables, and no mode in a gap of the host's bands was among them.", "known_error": "In 95 defects in oxides, nitrides and other crystals with wide gaps, a cell of about twice this size changed local modes by 0.5% on average and 2.6% at most, but for one that relaxed otherwise. A 2×2×2 k-mesh changed those of about 120 defects by 0.2% on average and 3% at most. Harder PAW files at 950 eV changed 115 defects' modes by 0.5% on average and 7% at most. Moving every atom changed three defects' by at most 0.2%. A mode near a band's edge can count as local in one cell and not in another, and one can be missed if it's weakly localised, above all in a gap, or if it lies mostly on a displaced neighbour. Under 1,000 cm⁻¹ HSE06's values, which come from its forces, are now and then rough. ", "definitions": "A local mode here lies outside the perfect crystal's phonon bands (over 1% above their top, or in a gap and 2.5% clear of them), and has at least 30% of its kinetic energy on the light atoms and their neighbours. The defect's other atoms may have modes of their own, which are given apart, and only where they were calculated and lie over 2% above the bands. The point group is that of the atoms within about 3 Å of the defect, to 0.05 Å. Modes that it makes degenerate are given as one, at their mean, since the cell's shape and its k-points can split them, and can lower the point group too. Wavenumbers are harmonic unless they're called anharmonic, and are for each element's commonest isotope. Whether a mode shows in infrared absorption or Raman scattering isn't calculated. A light atom's force constants and own wavenumbers are with every other atom held, along its three principal axes, and aren't lines of a spectrum. Its quartiles are those of the wavenumbers among which its kinetic energy along that axis is shared once all atoms move. Inside the host's bands these are rough, since they rest mostly on the perfect crystal's force constants, and are no sharp lines. A small v is a vacancy.", "notes": ["In the search this charge was stable over less than 0.15 eV of Fermi levels in HSE06, so it may not occur in equilibrium."], "structure_in_r²SCAN": {"shape": "One N lies 0.39 Å from a 4-fold site of C, with 3 Si at 1.74 to 1.81 Å and 1 F at 2.24 Å. One F lies between the sites, with 2 Si at 1.64 to 1.96 Å. A 4-fold site of C is empty, 3.44 Å from the N and 1.51 Å from the F. Those two atoms are 2.24 Å apart. Of the host's other atoms, these have drawn together: Si–Si from 3.08 to 2.35 Å.", "point_group": "C1", "atoms_Å": {"N#1": "0.000 0.000 0.000", "F#2": "-0.539 1.174 -1.833", "Si#3": "-0.037 0.103 -2.968", "Si#4": "-0.025 -1.711 0.298", "Si#5": "1.488 0.904 0.285", "Si#6": "-1.535 0.922 0.289", "Si#7": "-1.636 2.720 -2.342"}, "largest_force_left_eV/Å": 0.007}, "electrons_in_r²SCAN": {"net_spin_μB": 1, "moments_in_the_atoms'_spheres_μB": {"Si#7": 0.1}, "least_gap_within_one_spin_at_the_k_point_eV": 0.83, "energies_of_other_net_spins_above_it_unrelaxed_eV": {"3 μB": 1.35}}, "top_of_the_host's_phonon_bands_in_r²SCAN": "956 cm⁻¹, from the force constants of a perfect cell of 160 sites. Those lack the long-range field of the longest longitudinal optical waves, which may lie higher, or in a gap. Without that field a gap among the optical bands can also close, and a mode in it then isn't listed.", "local_modes": "In r²SCAN none was found about F#2 and N#1, whose motion is shared among the host's own modes, or only weakly localised.", "light_atoms_in_r²SCAN": [{"atom": "F#2", "neighbours_Å": {"Si#3": 1.639, "Si#7": 1.963}, "angle_between_them_°": 120, "principal_axes": [{"axis": "-0.31 0.48 0.82", "force_constant_eV/Å²": 28.0, "own_wavenumber_cm⁻¹": 633, "quartiles_cm⁻¹": [360, 670, 760]}, {"axis": "-0.63 0.54 -0.56", "force_constant_eV/Å²": 10.8, "own_wavenumber_cm⁻¹": 394, "quartiles_cm⁻¹": [280, 330, 430]}, {"axis": "0.71 0.69 -0.14", "force_constant_eV/Å²": 4.55, "own_wavenumber_cm⁻¹": 255, "quartiles_cm⁻¹": [170, 170, 250]}]}, {"atom": "N#1", "neighbours_Å": {"Si#4": 1.737, "Si#5": 1.765, "Si#6": 1.814}, "principal_axes": [{"axis": "0.11 0.98 -0.19", "force_constant_eV/Å²": 34.8, "own_wavenumber_cm⁻¹": 822, "quartiles_cm⁻¹": [840, 880, 940]}, {"axis": "0.98 -0.07 0.19", "force_constant_eV/Å²": 26.0, "own_wavenumber_cm⁻¹": 711, "quartiles_cm⁻¹": [720, 750, 800]}, {"axis": "0.18 -0.20 -0.96", "force_constant_eV/Å²": 13.1, "own_wavenumber_cm⁻¹": 504, "quartiles_cm⁻¹": [340, 550, 570]}]}], "own_wavenumber_of_N#1_along_its_stiffest_axis": {"by_method_cm⁻¹": {"r²SCAN": 822, "HSE06": 829, "PBEsol": 806, "RPBE": 812}, "methods'_range_as_%_of_their_mean": 2.8}, "bonds_by_method_Å": {"F#2–Si#3": {"r²SCAN": 1.639, "HSE06": 1.633, "PBEsol": 1.659, "RPBE": 1.659}, "mean from N#1 to Si#4 and Si#5": {"r²SCAN": 1.751, "HSE06": 1.748, "PBEsol": 1.755, "RPBE": 1.755}}, "host_crystal": {"primitive_cell_Å": ["3.0779 0.0000 0.0000", "-1.5390 2.6655 0.0000", "0.0000 0.0000 10.0772"], "supercell_matrices": {"96 sites": [[4, 2, 0], [-2, 2, 0], [1, 2, 1]]}}, "run_times": ["r²SCAN relaxation, force constants and local modes, in VASP, in the small cell (96 atoms): 4,774 s on 16 vCPUs (AMD EPYC).", "HSE06 relaxation and displacements, in VASP, in the small cell (96 atoms): 3,892 s on 32 vCPUs (AMD EPYC).", "PBEsol relaxation and displacements, in VASP, in the small cell (96 atoms): 588 s on 16 vCPUs (Intel Xeon).", "RPBE relaxation and displacements, in VASP, in the small cell (96 atoms): 370 s on 16 vCPUs (AMD EPYC).", "r²SCAN single point at another spin, in VASP, in the small cell (96 atoms): 127 s on 16 vCPUs (Intel Xeon)."]}